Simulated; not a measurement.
{"formula": "Tl2TiW3O12", "space_group": "C2", "property": "band gap", "method": {"name": "HSE06, without phonons or spin–orbit coupling, but for the values that name the coupling", "program": "dft"}, "notes": ["HSE06's band edges were sought on its k-mesh, at points where the ground state's bands lie at or near their edges, and where its own levels pointed to a narrower gap. So a place that symmetry doesn't fix is usually taken from those bands, and is only rough.", "The change that spin–orbit coupling makes to the gap is from HSE06 made self-consistent with it.", "Coordinates of k are in the reciprocal axes of the conventional cell."], "values": {"band_gap_eV": 4.23, "gap_type": "indirect", "valence_top_at": "near k = (1.1, 0.01, −0.29)", "conduction_bottom_at": "near k = (0.6, 0, 0.21)", "least_direct_gap_eV": 4.27, "least_direct_gap_at": "zone-boundary point k = (1, 0, 0)", "band_gap_with_spin_orbit_eV": 4.16, "gap_type_with_spin_orbit": "direct, or nearly so", "least_direct_gap_with_spin_orbit_eV": 4.16}, "structure": {"cell": {"a": 12.247, "b": 7.465, "c": 7.182, "beta": 123.75}, "sites": [["Tl", "4c", 0.1342, 0, 0.3674], ["Ti", "2a", 0, 0.6143, 0], ["W", "2b", 0, 0.5747, 0.5], ["W", "4c", 0.2489, 0.3259, 0.0173], ["O", "4c", 0.0597, 0.6215, 0.3148], ["O", "4c", 0.1266, 0.4339, 0.055], ["O", "4c", 0.1272, 0.4196, 0.6877], ["O", "4c", 0.1278, 0.8021, 0.0597], ["O", "4c", 0.1301, 0.7874, 0.6862], ["O", "4c", 0.1824, 0.1059, 0.9407]], "relaxed_in": "r²SCAN", "starting_structure": "a guess, made by putting other elements into another crystal's structure, and relaxing or resizing it with learned potentials"}, "ground_state": {"method": "r²SCAN", "program": "dft", "energy_above_hull_meV_per_atom": 0, "band_gap_eV": 3.33, "band_gap_with_spin_orbit_eV": 3.26, "magnetic_order": "none"}, "notes_on_the_results": {"notes": ["At their nearest, the two edges' k-points lie 0.24 Å⁻¹ apart."], "on_the_method": {"known_error": "In our tests on 35 oxides of early transition metals to which it gave over 4 eV, HSE06's gap was always wider than the measured one, mostly an edge of absorption, by 1.0 eV on average."}}, "run_times": {"this_property": ["HSE06 single point with band energies, 2 runs (18 atoms): 13 s (16 k-points, bands at 3 k-points) and 25 s (3×3×3 k-mesh, bands at 7 k-points) on 16 vCPUs.", "HSE06+SOC single point with band energies (18 atoms, 16 k-points, bands at 3 k-points): 7.2 min on 16 vCPUs (Intel Xeon).", "Together these used 2.1 vCPU-hours."]}}